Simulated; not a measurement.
{"series": "Local modes of C_Al–C_Al in α-Al₂O₃, by charge", "what_changes": "the charge", "about": "These values are gathered from the members' own records, and the series may have further members that aren't given here. A pair of members is compared in the methods that have both. The methods disagree on it if two put it in opposite orders, each by more than any stated margin, and it's otherwise too close to tell if one is within that margin. Signs are counted likewise. A percentage is null where the mean size is within the margin. Agreement between methods doesn't show that they're right.", "quantities": [{"quantity": "the harmonic wavenumber of the highest local vibrational mode of the defect's light atoms and their neighbours, in cm⁻¹", "methods_and_checks": ["Plane-wave PAW DFT in VASP, by finite displacements, in cells of 64 to 224 sites. Each method relaxes the defect itself, on one fixed lattice. A mode counts as local only outside the host's phonon bands, so a defect with none may still vibrate faster than one whose mode lies in a gap between them. Another method's value is for the mode that is highest in r²SCAN, though it may not be that method's own highest. It's r²SCAN's value times their ratio, which may be from a smaller cell or fewer k-points. A small v is a vacancy. For modes of heavier atoms, r²SCAN passed a check against 45 measured lines in semiconductors, with none in an oxide. It found no mode for one. Its harmonic values of the rest were 2.0% off on average and 9% at worst, and its changes between defects in one host were 8% off, with the right sign in 269 of the 270 that were over 3%. HSE06 was about 2% off, and PBEsol and RPBE 3 to 4% too low."], "members": [{"member": "-4", "note": "In r²SCAN it lies 111% above the host's phonon bands. The light atom with the largest share is C (48%), which is nearest to C at 1.30 Å and O at 1.31 Å.", "r²SCAN": 1847.0, "HSE06": 1892.0, "PBEsol": 1821.0, "RPBE": 1823.0}, {"member": "-2", "note": "In r²SCAN it lies 120% above the host's phonon bands. The light atom with the largest share is C (47%), which is nearest to C at 1.31 Å and O at 1.31 Å.", "r²SCAN": 1930.0, "HSE06": 1963.0, "PBEsol": 1893.0, "RPBE": 1898.0}, {"member": "+2", "note": "In r²SCAN it lies 70% above the host's phonon bands. The light atom with the largest share is C (36%), which is nearest to O at 1.27 Å and O at 1.31 Å.", "r²SCAN": 1494.0, "HSE06": 1534.0, "PBEsol": 1484.0, "RPBE": 1472.0}, {"member": "+4", "note": "In r²SCAN it lies 71% above the host's phonon bands. The light atom with the largest share is C (38%), which is nearest to O at 1.26 Å and O at 1.32 Å.", "r²SCAN": 1499.0, "HSE06": 1546.0, "PBEsol": 1482.0, "RPBE": 1470.0}], "agreement": {"margin": 10.0, "all methods": {"on_each_member's_sign": {"agree": 4, "disagree": 0}, "on_each_pair's_order": {"agree": 5, "disagree": 0, "too_close_to_tell": 1}}, "HSE06 against r²SCAN": {"on_each_member's_sign": {"agree": 4, "disagree": 0}, "on_each_pair's_order": {"agree": 5, "disagree": 0, "too_close_to_tell": 1}, "mean_difference": 41.2, "mean_absolute_difference_as_percent_of_the_mean_size": 2.4, "mean_absolute_difference_in_changes_between_members_as_percent_of_their_mean_size": 2.8}, "PBEsol against r²SCAN": {"on_each_member's_sign": {"agree": 4, "disagree": 0}, "on_each_pair's_order": {"agree": 5, "disagree": 0, "too_close_to_tell": 1}, "mean_difference": -22.5, "mean_absolute_difference_as_percent_of_the_mean_size": 1.3, "mean_absolute_difference_in_changes_between_members_as_percent_of_their_mean_size": 5.4}, "RPBE against r²SCAN": {"on_each_member's_sign": {"agree": 4, "disagree": 0}, "on_each_pair's_order": {"agree": 5, "disagree": 0, "too_close_to_tell": 1}, "mean_difference": -26.8, "mean_absolute_difference_as_percent_of_the_mean_size": 1.6, "mean_absolute_difference_in_changes_between_members_as_percent_of_their_mean_size": 2.1}}}]}